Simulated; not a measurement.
{"property": "segregation of a dopant, solute or vacancy to a planar fault", "host": "AlN", "host_structure": "wurtzite", "fault": "inversion domain boundary of the type IDB* on (1 0 -1 0)", "guest": "Mn on a site of Al, at a charge of −1", "series": ["Guests on sites of Al at the inversion domain boundary of the type IDB* on (1 0 -1 0) in wurtzite AlN"], "definition": "A segregation energy is that of the cell with the guest at a site, less that with it at the reference, 9.0 Å from the fault's middle. A negative one means that the fault binds the guest. The two elements change places across the boundary, and one side is shifted by c/2, so that as built no like atoms bond. The cell has a uniform background of opposite charge, and no free carriers. The record is for this charge alone, which needn't be the stable one.", "method": "r²SCAN, with plane waves and PAW, in a fixed periodic cell of 336 sites, in which the faults lie 19 Å apart and the guest 9.3 Å from its images. The learned potential PET-MAD, which knows no charge, relaxed 24 starts, with the guest or its neighbours pushed off each site. r²SCAN relaxed every atom, from each ideal site, shaken and without symmetry. The plane waves faded out smoothly about a cutoff of 510 eV, with Gaussian smearing of 0.01 eV, and energies are taken to zero width. The k-mesh was 2×2×1, shifted off Γ. The DFT code's search for lower electronic states ran on each final structure, and included magnetic ones. HSE06 and PBEsol repeated the main sites as single points on r²SCAN's structures, at 480 and 480 eV. The structures were scaled by 1.002 for PBEsol, which brings the pure host to that functional's own volume. There is no spin–orbit coupling, and no vibration or temperature. Neighbours are listed out to 2.30 Å, or to 1.22 times the nearest one's distance if that is more.", "known_errors": "No segregation energy has been checked against a measurement. Wider or longer cells moved ten guests' energies by 0.003 eV (3%) on average, and at most by 0.019. A search with about three times the starts, and harder shakes, changed one of 32 cases drawn at random by over 0.01 eV: an interstitial H, by 0.08. None of those guests had a lone pair.", "segregation_energy_on_the_site_nearest_the_fault's_middle_eV": {"r2SCAN": -0.035, "HSE06": -0.04, "PBEsol": -0.037}, "agreement": "The methods agree on the sign. They span 0.005, or 13% of their mean size.", "lowest_site_near_the_fault": {"height_ang": -3.61, "segregation_energy_eV": {"r2SCAN": -0.037, "HSE06": -0.036, "PBEsol": -0.028}}, "sites": [{"height_ang": -0.94, "segregation_energy_eV": {"r2SCAN": -0.035, "HSE06": -0.04, "PBEsol": -0.037}, "r2SCAN": {"without_the_guest": {"neighbours_ang": "2 N at 1.874, 1 N at 1.883, 1 N at 1.921", "bader_charge_e": 2.5}, "neighbours_ang": "2 N at 2.025, 1 N at 2.051, 1 N at 2.155", "move_off_the_site_ang": 0.06, "bader_charge_e": 1.28, "moment_muB": 4.26, "gap_on_a_mesh_that_misses_the_band_edges_eV": 2.76}}, {"height_ang": -1.8, "segregation_energy_eV": {"r2SCAN": 0.195, "HSE06": 0.186, "PBEsol": 0.184}, "r2SCAN": {"without_the_guest": {"neighbours_ang": "2 N at 1.871, 1 N at 1.890, 1 N at 1.896", "bader_charge_e": 2.51}, "neighbours_ang": "2 N at 2.028, 1 N at 2.056, 1 N at 2.068", "move_off_the_site_ang": 0.02, "bader_charge_e": 1.3, "moment_muB": 4.26, "gap_on_a_mesh_that_misses_the_band_edges_eV": 2.67}}, {"height_ang": -3.61, "segregation_energy_eV": {"r2SCAN": -0.037, "HSE06": -0.036, "PBEsol": -0.028}, "r2SCAN": {"without_the_guest": {"neighbours_ang": "2 N at 1.887, 2 N at 1.895", "bader_charge_e": 2.5}, "neighbours_ang": "2 N at 2.049, 2 N at 2.066", "move_off_the_site_ang": 0.02, "bader_charge_e": 1.29, "moment_muB": 4.26, "gap_on_a_mesh_that_misses_the_band_edges_eV": 2.83}}, {"height_ang": -4.5, "segregation_energy_eV": {"r2SCAN": 0.021}, "r2SCAN": {"without_the_guest": {"neighbours_ang": "3 N at 1.888, 1 N at 1.901", "bader_charge_e": 2.5}, "neighbours_ang": "2 N at 2.049, 1 N at 2.059, 1 N at 2.067", "move_off_the_site_ang": 0.01, "bader_charge_e": 1.29, "moment_muB": 4.26, "gap_on_a_mesh_that_misses_the_band_edges_eV": 2.82}}, {"height_ang": -7.19, "segregation_energy_eV": {"r2SCAN": 0.004}, "r2SCAN": {"without_the_guest": {"neighbours_ang": "3 N at 1.888, 1 N at 1.900", "bader_charge_e": 2.5}, "neighbours_ang": "2 N at 2.049, 1 N at 2.058, 1 N at 2.066", "move_off_the_site_ang": 0.01, "bader_charge_e": 1.29, "moment_muB": 4.26, "gap_on_a_mesh_that_misses_the_band_edges_eV": 2.84}}, {"height_ang": 8.98, "role": "the reference", "stands_at_eV": 0.0, "r2SCAN": {"without_the_guest": {"neighbours_ang": "3 N at 1.888, 1 N at 1.900", "bader_charge_e": 2.5}, "neighbours_ang": "2 N at 2.050, 1 N at 2.058, 1 N at 2.066", "move_off_the_site_ang": 0.01, "bader_charge_e": 1.29, "moment_muB": 4.26, "gap_on_a_mesh_that_misses_the_band_edges_eV": 2.85}}], "clean_fault_r2SCAN": {"energy_mJ_per_m2": 245, "expansion_along_the_normal_ang": 0.029, "volume_for_each_site_ang3": 10.42}, "perfect_crystal_r2SCAN": {"space_group": "P6_3mc (186)", "unstrained_cell_to_which_the_indices_refer": {"a_ang": 3.107, "b_ang": 3.107, "c_ang": 4.979, "alpha": 90.0, "beta": 90.0, "gamma": 120.0}, "bulk_modulus_at_fixed_shape_and_sites_GPa": 211, "unstrained_gap_eV": 4.91}, "structures_r2SCAN": {"about": "The atoms are those nearest the guest, in Å from it, with z along the fault's normal.", "cell_ang": [[9.321, 0.0, 0.0], [0.0, 9.958, 0.0], [0.0, 0.0, 37.73]], "at_a_height_of_-0.94_ang": ["Mn 0.000 0.000 0.000", "N -1.687 0.584 -0.955", "N 1.687 0.584 -0.955", "N 0.000 -0.013 2.051", "N 0.000 -2.154 0.065", "Al 0.000 -1.885 1.900", "Al -1.566 2.427 -0.872", "Al 1.566 2.427 -0.872", "N 0.000 3.023 -0.013", "Al -1.566 -0.064 -2.669", "Al 1.566 -0.064 -2.669", "Al 3.108 -0.056 -0.003", "Al -3.108 -0.056 -0.003", "Al -1.548 -2.567 -0.842", "Al 1.548 -2.567 -0.842", "Al -1.556 0.609 2.772", "Al 1.556 0.609 2.772"], "at_the_reference": ["Mn 0.000 0.000 0.000", "N 1.675 -0.653 0.984", "N -1.676 -0.652 0.984", "N 0.000 -0.654 -1.951", "N 0.000 2.066 0.006", "Al 0.000 2.499 -1.788", "Al 1.553 2.499 0.904", "Al -1.554 2.499 0.904", "Al 0.000 -2.502 -1.799", "Al 1.561 -2.502 0.908", "Al -1.562 -2.501 0.908", "N 0.000 -3.098 0.005", "Al 3.103 -0.012 0.016", "Al -3.104 -0.012 0.017", "Al 1.549 -0.011 -2.697", "Al -1.550 -0.011 -2.696", "Al 1.564 -0.011 2.701", "Al -1.565 -0.012 2.701"]}, "run_times": ["r²SCAN relaxation of the perfect crystal, in the DFT code (4 atoms): 10 s on 8 vCPUs (AMD EPYC).", "a search of a boundary's structures on the learned potential PET-MAD (56 atoms): 50 s on 16 vCPUs (AMD EPYC).", "r²SCAN relaxation of a fault, with single points of it and of the perfect crystal, in the DFT code (56 atoms): 285 s on 16 vCPUs (AMD EPYC).", "a search of a guest's sites and forms on the learned potential PET-MAD (336 atoms): 177 s on 16 vCPUs (AMD EPYC).", "r²SCAN runs of the wide cell without a guest, in the DFT code, 2 runs (336 atoms): 13 to 100 s each on 16 vCPUs (AMD EPYC).", "r²SCAN relaxation and single point of a guest at one site, in the DFT code, 6 runs (336 atoms): 684 to 1,940 s each on 16 vCPUs (AMD EPYC, AMD EPYC 9R45, Intel Xeon).", "HSE06 single points on r²SCAN's structures, in the DFT code (336 atoms): 195 s on one H100.", "PBEsol search for the perfect crystal's volume, in the DFT code (4 atoms): 4 s on 8 vCPUs (AMD EPYC).", "PBEsol single points on r²SCAN's structures, in the DFT code, 4 runs (336 atoms): 229 to 809 s each on 16 vCPUs (AMD EPYC, AMD EPYC 9R45, Intel Xeon, Intel Xeon Platinum 8375C)."]}